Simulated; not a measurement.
{"property": "local vibrational modes of a defect", "host": "zinc-blende GaAs", "formula": "GaAs", "defect": "Mg on a site of Ga paired with O on a site of As", "symbol": "Mg_Ga–O_As", "charge": "0", "space_group_of_the_host": "F-43m", "series": ["Local modes of O on a site of As paired with another defect, in zinc-blende GaAs", "Local modes of Mg_Ga–O_As in zinc-blende GaAs, by charge", "Local modes of Mg_Ga–O_As(0) across hosts"], "method": "Every value is calculated by DFT, and not measured, in the plane-wave PAW program VASP 6.6.1, and is in the meta-GGA r²SCAN unless it's under another method's name. The cell has 64 sites, on the lattice of r²SCAN in our DFT code, with a shifted 2×2×2 k-mesh, a cutoff of 500 eV and the PAW files As_GW, Ga_d_GW, Mg and O_GW_new. Each run began with a rough one in PBEsol. The form and spin that it starts from were the lowest at this charge in HSE06, in a search of many sites, shapes and spins in our DFT code, on an earlier build, in which this charge is stable for some Fermi levels. That leaves out states whose carrier spreads into the host's bands. Such a search misses a lower form in about 4% of cases. r²SCAN relaxed that start, and moved each light atom (O#2 and Mg#1) by ±0.02 Å along three axes. The other force constants began as the perfect supercell's in r²SCAN, with guessed springs for new bonds. Those that a local mode needs were then calculated, by further moves along it, until at least 95% of it lay along calculated moves. That analysis is by our own code. To compare methods, r²SCAN, the screened hybrid HSE06 and the GGAs PBEsol and RPBE were each set to relax the defect in a cell of 64 sites with one k-point, and to move it there along the highest of those modes, up to three (only the highest of a degenerate set), allowing for a small change in their shape. All keep that one lattice. Each method's own would change its values. There is no dispersion term, spin–orbit coupling, temperature or zero-point expansion of the lattice.", "lab_check": "For modes of heavier atoms, r²SCAN passed a check against 45 measured lines in semiconductors, with none in an oxide. It found no mode for one. Its harmonic values of the rest were 2.0% off on average and 9% at worst, and its changes between defects in one host were 8% off, with the right sign in 269 of the 270 that were over 3%. HSE06 was about 2% off, and PBEsol and RPBE 3 to 4% too low. Over both H and heavier atoms, 45 isotope shifts were 4.6% off. Most of the measured lines were read in abstracts, reviews and tables, and no mode in a gap of the host's bands was among them.", "known_error": "No larger cell was tried in this host. In silicon, a cell of this size with this k-mesh mostly gave wavenumbers up to 3% lower than one of 216 sites, and another structure for H beside Pt or Ag. Harder PAW files at 950 eV changed 115 defects' modes by 0.5% on average and 7% at most. Moving every atom changed three defects' by at most 0.2%. A mode near a band's edge can count as local in one cell and not in another, and one can be missed if it's weakly localised, above all in a gap, or if it lies mostly on a displaced neighbour. Under 1,000 cm⁻¹ HSE06's values, which come from its forces, are now and then rough. ", "definitions": "A local mode here lies outside the perfect crystal's phonon bands (over 1% above their top, or in a gap and 2.5% clear of them), and has at least 30% of its kinetic energy on the light atoms and their neighbours. The defect's other atoms may have modes of their own, which are given apart, and only where they were calculated and lie over 2% above the bands. The point group is that of the atoms within about 3 Å of the defect, to 0.05 Å. Modes that it makes degenerate are given as one, at their mean, since the cell's shape and its k-points can split them, and can lower the point group too. Wavenumbers are harmonic unless they're called anharmonic, and are for each element's commonest isotope. Whether a mode shows in infrared absorption or Raman scattering isn't calculated. A light atom's force constants and own wavenumbers are with every other atom held, along its three principal axes, and aren't lines of a spectrum. Its quartiles are those of the wavenumbers among which its kinetic energy along that axis is shared once all atoms move. Inside the host's bands these are rough, since they rest mostly on the perfect crystal's force constants, and are no sharp lines. A small v is a vacancy.", "structure_in_r²SCAN": {"shape": "One Mg lies 0.58 Å from a 4-fold site of Ga, with 1 O at 2.01 Å, 3 As at 2.60 to 2.64 Å and 2 Ga at 3.33 Å. One O lies 0.49 Å from a 4-fold site of As, with 2 Ga at 1.97 Å and 1 Mg at 2.01 Å. Those two atoms are 2.01 Å apart.", "point_group": "Cs", "atoms_Å": {"Mg#1": "0.000 0.000 0.000", "O#2": "1.454 -0.983 -0.982", "Ga#3": "2.400 -2.307 0.125", "Ga#4": "2.400 0.124 -2.305", "As#5": "1.022 1.687 1.687", "As#6": "-1.756 -1.107 1.637", "As#7": "-1.756 1.637 -1.107"}, "largest_force_left_eV/Å": 0.007}, "electrons_in_r²SCAN": {"net_spin_μB": 0, "least_gap_within_one_spin_at_the_k_point_eV": 1.32, "energies_of_other_net_spins_above_it_unrelaxed_with_64_sites_and_one_k_point_eV": {"2 μB": 1.42}}, "top_of_the_host's_phonon_bands_in_r²SCAN": "285 cm⁻¹, from the force constants of a perfect cell of 216 sites. Those lack the long-range field of the longest longitudinal optical waves, which may lie higher, or in a gap. Without that field a gap among the optical bands can also close, and a mode in it then isn't listed.", "local_modes": [{"r²SCAN_wavenumber_cm⁻¹": 479, "degeneracy": 1, "lies": "68% above the host's phonon bands", "motion": "It's shared by Mg#1 and O#2.", "shares_of_its_kinetic_energy": {"O#2": 0.78, "Mg#1": 0.2}, "moves_for_a_longest_of_1": {"Mg#1": "-0.30 0.20 0.20", "O#2": "0.83 -0.40 -0.38", "Ga#3": "-0.05 0.03 -0.01", "Ga#4": "-0.04 -0.01 0.03"}, "changes_of_bonds_with_those_moves": {"O#2–Ga#3": -0.51, "O#2–Ga#4": -0.48, "Mg#1–O#2": 1.4, "Mg#1–As#5": -0.14, "Mg#1–As#6": -0.25, "Mg#1–As#7": -0.25}, "direction_of_O#2's_move": "21° from a ⟨111⟩ direction", "isotopes_in_r²SCAN": [{"change": "¹⁸O in place of ¹⁶O at O#2", "wavenumber_cm⁻¹": 459, "shift_cm⁻¹": -21.0}, {"change": "²⁶Mg in place of ²⁴Mg at Mg#1", "wavenumber_cm⁻¹": 476, "shift_cm⁻¹": -3.5}], "by_method_with_64_sites_and_one_k_point_cm⁻¹": {"r²SCAN": 482, "HSE06": 481, "PBEsol": 477, "RPBE": 482}, "methods'_range_as_%_of_their_mean": 1.1}, {"r²SCAN_wavenumber_cm⁻¹": 452, "degeneracy": 1, "lies": "58% above the host's phonon bands", "shares_of_its_kinetic_energy": {"O#2": 0.92, "Ga#4": 0.03, "Ga#3": 0.03}, "moves_for_a_longest_of_1": {"Mg#1": "0.01 0.05 -0.06", "O#2": "-0.01 -0.70 0.71", "Ga#3": "-0.03 0.06 -0.06", "Ga#4": "0.03 0.06 -0.06"}, "changes_of_bonds_with_those_moves": {"O#2–Ga#3": -0.96, "O#2–Ga#4": 0.97}, "direction_of_O#2's_move": "1° from a ⟨110⟩ direction", "isotopes_in_r²SCAN": [{"change": "¹⁸O in place of ¹⁶O at O#2", "wavenumber_cm⁻¹": 428, "shift_cm⁻¹": -23.6}], "by_method_with_64_sites_and_one_k_point_cm⁻¹": {"r²SCAN": 450, "HSE06": 455, "PBEsol": 438, "RPBE": 407}, "methods'_range_as_%_of_their_mean": 10.9}, {"r²SCAN_wavenumber_cm⁻¹": 328, "degeneracy": 1, "lies": "15% above the host's phonon bands", "motion": "It's shared by Mg#1 and O#2.", "shares_of_its_kinetic_energy": {"Mg#1": 0.41, "O#2": 0.26, "Ga#3": 0.11, "Ga#4": 0.11, "As#5": 0.02}, "moves_for_a_longest_of_1": {"Mg#1": "0.55 -0.59 -0.59", "O#2": "0.86 0.32 0.32", "Ga#3": "-0.22 0.15 -0.15", "Ga#4": "-0.22 -0.15 0.15", "As#5": "0.04 0.09 0.09", "As#6": "-0.08 -0.01 0.08", "As#7": "-0.08 0.07 -0.01"}, "changes_of_bonds_with_those_moves": {"O#2–Ga#3": -0.67, "O#2–Ga#4": -0.68, "Mg#1–O#2": -0.66, "Mg#1–As#5": 0.68, "Mg#1–As#6": 0.59, "Mg#1–As#7": 0.59}, "direction_of_Mg#1's_move": "2° from a ⟨111⟩ direction", "isotopes_in_r²SCAN": [{"change": "¹⁸O in place of ¹⁶O at O#2", "wavenumber_cm⁻¹": 323, "shift_cm⁻¹": -4.7}, {"change": "²⁶Mg in place of ²⁴Mg at Mg#1", "wavenumber_cm⁻¹": 323, "shift_cm⁻¹": -5.3}], "by_method_with_64_sites_and_one_k_point_cm⁻¹": {"r²SCAN": 330, "HSE06": 335, "PBEsol": 321, "RPBE": 323}, "methods'_range_as_%_of_their_mean": 4.3}, {"r²SCAN_wavenumber_cm⁻¹": 292, "degeneracy": 1, "lies": "3% above the host's phonon bands, but so near them that the longest longitudinal optical waves, which the cell lacks, may reach it", "shares_of_its_kinetic_energy": {"Mg#1": 0.51, "As#5": 0.08, "O#2": 0.06, "As#6": 0.03, "As#7": 0.03, "Ga#3": 0.03, "Ga#4": 0.03}, "moves_for_a_longest_of_1": {"Mg#1": "-0.88 -0.34 -0.34", "O#2": "0.09 0.30 0.30", "Ga#3": "0.04 -0.11 -0.05", "Ga#4": "0.04 -0.05 -0.12", "As#5": "0.10 0.14 0.14", "As#6": "0.11 0.07 -0.07", "As#7": "0.10 -0.06 0.07"}, "changes_of_bonds_with_those_moves": {"Mg#1–As#5": 1.01, "Mg#1–As#6": -0.66, "Mg#1–As#7": -0.65}, "direction_of_Mg#1's_move": "26° from a ⟨111⟩ direction", "isotopes_in_r²SCAN": [{"change": "¹⁸O in place of ¹⁶O at O#2", "wavenumber_cm⁻¹": 291, "shift_cm⁻¹": -0.9}, {"change": "²⁶Mg in place of ²⁴Mg at Mg#1", "no_value": "It then mixes with other modes, or no longer counts as local."}]}], "light_atoms_in_r²SCAN": [{"atom": "O#2", "neighbours_Å": {"Ga#3": 1.968, "Ga#4": 1.968, "Mg#1": 2.011}, "principal_axes": [{"axis": "0.84 -0.48 -0.25", "force_constant_eV/Å²": 11.2, "own_wavenumber_cm⁻¹": 437, "quartiles_cm⁻¹": [480, 480, 480]}, {"axis": "0.14 0.64 -0.76", "force_constant_eV/Å²": 11.1, "own_wavenumber_cm⁻¹": 434, "quartiles_cm⁻¹": [450, 450, 450]}, {"axis": "-0.52 -0.60 -0.60", "force_constant_eV/Å²": 3.65, "own_wavenumber_cm⁻¹": 249, "quartiles_cm⁻¹": [190, 240, 290]}]}, {"atom": "Mg#1", "neighbours_Å": {"O#2": 2.011, "As#5": 2.595, "As#6": 2.643, "As#7": 2.644}, "principal_axes": [{"axis": "-0.74 0.47 0.47", "force_constant_eV/Å²": 9.27, "own_wavenumber_cm⁻¹": 324, "quartiles_cm⁻¹": [230, 330, 330]}, {"axis": "0.67 0.53 0.52", "force_constant_eV/Å²": 5.66, "own_wavenumber_cm⁻¹": 253, "quartiles_cm⁻¹": [210, 280, 290]}, {"axis": "0.01 -0.70 0.71", "force_constant_eV/Å²": 5.2, "own_wavenumber_cm⁻¹": 243, "quartiles_cm⁻¹": [210, 260, 270]}]}], "bonds_by_method_with_64_sites_and_one_k_point_Å": {"mean from O#2 to Ga#3 and Ga#4": {"r²SCAN": 1.968, "HSE06": 1.958, "PBEsol": 1.962, "RPBE": 2.0}, "Mg#1–O#2": {"r²SCAN": 2.009, "HSE06": 2.012, "PBEsol": 2.006, "RPBE": 2.009}}, "host_crystal": {"primitive_cell_Å": ["2.8340 -2.8341 0.0000", "-2.8340 0.0000 -2.8340", "2.8340 2.8341 0.0000"], "supercell_matrices": {"64 sites": [[2, 4, 2], [2, 0, 2], [2, 0, -2]]}}, "run_times": ["r²SCAN relaxation, force constants and local modes, in VASP, in the small cell, on a 2×2×2 k-mesh (64 atoms): 6,156 s on 32 vCPUs (AMD EPYC).", "r²SCAN relaxation and displacements, in VASP, in the small cell (64 atoms): 2,825 s on 16 vCPUs (AMD EPYC).", "HSE06 relaxation and displacements, in VASP, in the small cell (64 atoms): 2,180 s on 32 vCPUs (Intel Xeon).", "PBEsol relaxation and displacements, in VASP, in the small cell (64 atoms): 974 s on 16 vCPUs (AMD EPYC).", "RPBE relaxation and displacements, in VASP, in the small cell (64 atoms): 570 s on 16 vCPUs (Intel Xeon).", "r²SCAN single point at another spin, in VASP, in the small cell (64 atoms): 121 s on 32 vCPUs (Intel Xeon)."]}